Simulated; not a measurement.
{"material": "Pbcn ZnTa₂O₆(010) on Aea2 Si₂CN₄(100)", "family": "junctions of semiconductors and insulators", "design": {"substrate": "Si2CN4", "film": "ZnTa2O6", "fit": 1}, "method": "Our DFT code. r²SCAN+rVV10 with PAW at 480 eV and a dipole correction, on two stoichiometric slabs that meet at one interface, in vacuum. A metal's slab is about 12 Å thick, and another's about 18 to 22 Å, or less in the densest crystals. The learned potential PET-MAD, with D3, thins the strained film, relaxes each slab's far face, and searches the placings of a few stored endings. It moves a magnetic metal, and some other magnets, only as a whole, and those thin as a usual metal does. For up to three pairs of endings, DFT then relaxes up to 6 Å on each side of the interface, with the rest of the film rigid, and the same atoms of each slab alone. The values are those of the pair with the highest work of separation less the cost of its two cuts, which is the potential's less what the bare slabs gain in DFT. Band edges are the unstrained bulk crystals' in HSE06, plus spin–orbit shifts from r²SCAN in VASP where an element is as heavy as Cu (in a magnet, only with Se, Br, Te or I). They are lined up by the atoms' potentials in each slab's middle, and followed to the interface along any field there. Where a metal's carriers enter r²SCAN's own bands, they are read just behind the relaxed atoms. The crystals were relaxed once beforehand in VASP's r²SCAN+rVV10, and PET-MAD ranked their faces.", "check_against_measurements": {"summary": "The valence offsets were compared with published measurements on 103 pairs, whatever face was measured, and the conduction offsets on 40, many of them derived from measured gaps. They were 0.91 and 0.93 eV off (root mean square). Half of the valence offsets were within 0.38 eV, but 19 missed by over 1 eV, and the worst by 3.9 eV. Sorted afterwards, those with a face that is said to be made neutral by a partly filled plane, or with a warning of a field, did no better than predicting no change, and those with a gap of over 6 eV were about 1.2 eV off. The work and the dipole are unchecked. About a fifth of the library was added after this comparison: most of its magnets, ordered alloys and semimetals, every crystal of over 24 atoms, and those with Pr, Nd or a noble gas.", "properties": {"valence offset": {"bar": "missed, with a mean error in a change of 0.92 eV, against a bar of 0.35 and 1.76 for predicting no change", "least_change_taken_as_resolved": "0.95 eV"}, "conduction offset": {"bar": "missed, with a mean error in a change of 0.70 eV, against a bar of 0.35 and 1.42 for predicting no change", "least_change_taken_as_resolved": "0.95 eV"}}}, "known_limit": "Our DFT code often warns that a k-mesh, which is shifted off Γ, lacks the crystal's symmetry. For 107 bulk crystals with that warning, the HSE06 gaps were within 0.1 eV of VASP's. Its effect on the slabs is untested.", "no_result": "The band edges of bulk ZnTa₂O₆ couldn't be calculated, so no DFT was run on the interface. The electrons did not reach self-consistency.", "run_times": ["r²SCAN+rVV10 potentials and edges of a bulk crystal in our DFT code, 2 runs (14 to 36 atoms): 5 to 16 s each on 16 vCPUs (AMD EPYC, Intel Xeon).", "HSE06 band edges of a bulk crystal in our DFT code (14 atoms): 16 s on 16 vCPUs (AMD EPYC).", "HSE06 band edges of a bulk crystal in our DFT code (36 atoms): 21 s on 60 vCPUs (AMD EPYC).", "a step, with no result: 999 s on 16 vCPUs (AMD EPYC).", "structure search with the learned potential PET-MAD and D3 (260 atoms): 1,114 s on 16 vCPUs (AMD EPYC)."]}